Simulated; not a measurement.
{"series": "The (010) films of TiSi2 (C54) with both faces ending in Si that, as cut, lies 0.72 Å above the next layer, of Ti, with F on the upper face", "what_changes": "the thickness", "about": "These values are gathered from the members' own records, and the series may have further members that aren't given here. A pair of members is compared in the methods that have both. The methods disagree on it if two put it in opposite orders, each by more than any stated margin, and it's otherwise too close to tell if one is within that margin. Signs are counted likewise. A percentage is null where the mean size is within the margin. Agreement between methods doesn't show that they're right.", "quantities": [{"quantity": "the ballistic conductance per area along [100], in 1/(fΩ m²)", "methods_and_checks": ["Plane-wave DFT in VASP, for perfect, free-standing cuts through the crystal, relaxed in r²SCAN, and scaled to each other method's lattice. The cover has one atom in each repeat of the bare film, or 4.9 per nm². It's perfectly ordered, so it changes the bands but scatters nothing. Its atoms lie 4.8 Å apart, in rows that are 4.3 Å apart and run at 0° to [100] and 61° to [10-1]. Sizes are nominal. The ballistic conductance counts the open channels at 300 K, and isn't a resistivity. It hasn't been checked against measurements."], "members": [{"member": "0.62 nm, of Ti3FSi6", "r²SCAN": 0.263, "PBEsol": 0.281, "RPBE": 0.275}, {"member": "1.24 nm, of Ti6FSi12", "r²SCAN": 0.433, "PBEsol": 0.445, "RPBE": 0.434}], "agreement": {"margin": 0.02, "all methods": {"on_each_member's_sign": {"agree": 2, "disagree": 0}, "on_each_pair's_order": {"agree": 1, "disagree": 0}}, "PBEsol against r²SCAN": {"on_each_member's_sign": {"agree": 2, "disagree": 0}, "on_each_pair's_order": {"agree": 1, "disagree": 0}, "mean_difference": 0.015, "mean_absolute_difference_as_percent_of_the_mean_size": 4.3, "mean_absolute_difference_in_changes_between_members_as_percent_of_their_mean_size": 3.5}, "RPBE against r²SCAN": {"on_each_member's_sign": {"agree": 2, "disagree": 0}, "on_each_pair's_order": {"agree": 1, "disagree": 0}, "mean_difference": 0.0065, "mean_absolute_difference_as_percent_of_the_mean_size": 1.9, "mean_absolute_difference_in_changes_between_members_as_percent_of_their_mean_size": 6.5}}}, {"quantity": "the ballistic conductance per area along [10-1], in 1/(fΩ m²)", "methods_and_checks": ["Plane-wave DFT in VASP, for perfect, free-standing cuts through the crystal, relaxed in r²SCAN, and scaled to each other method's lattice. The cover has one atom in each repeat of the bare film, or 4.9 per nm². It's perfectly ordered, so it changes the bands but scatters nothing. Its atoms lie 4.8 Å apart, in rows that are 4.3 Å apart and run at 0° to [100] and 61° to [10-1]. Sizes are nominal. The ballistic conductance counts the open channels at 300 K, and isn't a resistivity. It hasn't been checked against measurements."], "members": [{"member": "0.62 nm, of Ti3FSi6", "r²SCAN": 0.239, "PBEsol": 0.236, "RPBE": 0.238}, {"member": "1.24 nm, of Ti6FSi12", "r²SCAN": 0.356, "PBEsol": 0.36, "RPBE": 0.353}], "agreement": {"margin": 0.02, "all methods": {"on_each_member's_sign": {"agree": 2, "disagree": 0}, "on_each_pair's_order": {"agree": 1, "disagree": 0}}, "PBEsol against r²SCAN": {"on_each_member's_sign": {"agree": 2, "disagree": 0}, "on_each_pair's_order": {"agree": 1, "disagree": 0}, "mean_difference": 0.0005, "mean_absolute_difference_as_percent_of_the_mean_size": 1.2, "mean_absolute_difference_in_changes_between_members_as_percent_of_their_mean_size": 6.0}, "RPBE against r²SCAN": {"on_each_member's_sign": {"agree": 2, "disagree": 0}, "on_each_pair's_order": {"agree": 1, "disagree": 0}, "mean_difference": -0.002, "mean_absolute_difference_as_percent_of_the_mean_size": 0.7, "mean_absolute_difference_in_changes_between_members_as_percent_of_their_mean_size": 1.7}}}, {"quantity": "the adsorption energy over half a molecule, in eV", "methods_and_checks": ["Plane-wave DFT in VASP, for perfect, free-standing cuts through the crystal, relaxed in r²SCAN, and scaled to each other method's lattice. The cover has one atom in each repeat of the bare film, or 4.9 per nm². It's perfectly ordered, so it changes the bands but scatters nothing. Its atoms lie 4.8 Å apart, in rows that are 4.3 Å apart and run at 0° to [100] and 61° to [10-1]. Sizes are nominal. The ballistic conductance counts the open channels at 300 K, and isn't a resistivity. It hasn't been checked against measurements."], "members": [{"member": "0.62 nm, of Ti3FSi6", "r²SCAN": -4.45, "PBEsol": -4.23, "RPBE": -4.08}, {"member": "1.24 nm, of Ti6FSi12", "r²SCAN": -4.44, "PBEsol": -4.22, "RPBE": -4.06}], "agreement": {"margin": 0.03, "all methods": {"on_each_member's_sign": {"agree": 2, "disagree": 0}, "on_each_pair's_order": {"agree": 0, "disagree": 0, "too_close_to_tell": 1}}, "PBEsol against r²SCAN": {"on_each_member's_sign": {"agree": 2, "disagree": 0}, "on_each_pair's_order": {"agree": 0, "disagree": 0, "too_close_to_tell": 1}, "mean_difference": 0.22, "mean_absolute_difference_as_percent_of_the_mean_size": 4.9, "mean_absolute_difference_in_changes_between_members_as_percent_of_their_mean_size": null}, "RPBE against r²SCAN": {"on_each_member's_sign": {"agree": 2, "disagree": 0}, "on_each_pair's_order": {"agree": 0, "disagree": 0, "too_close_to_tell": 1}, "mean_difference": 0.375, "mean_absolute_difference_as_percent_of_the_mean_size": 8.4, "mean_absolute_difference_in_changes_between_members_as_percent_of_their_mean_size": null}}}]}